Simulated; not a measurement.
{"series": "Ag in conducting borides, oxides and phosphides, on a non-metal's site", "what_changes": "the host", "about": "These values are gathered from the members' own records, and the series may have further members that aren't given here. A pair of members is compared in the methods that have both. The methods disagree on it if two put it in opposite orders, each by more than any stated margin, and it's otherwise too close to tell if one is within that margin. Signs are counted likewise. A percentage is null where the mean size is within the margin. Agreement between methods doesn't show that they're right.", "quantities": [{"quantity": "the solution energy from the guest's element, with the replaced atom going to its own pure element, in eV", "methods_and_checks": [{"for": ["TiB₂ (B site)", "ZrB₂ (B site)", "NbB₂ (B site)", "MoP (P site)", "HfB₂ (B site)", "TaB₂ (B site)", "IrO₂ (O site)"], "about": "Calculated in the DFT code at 0 K, at r²SCAN's structures, which began from a learned potential's search. The other methods are single points. These solution energies haven't been checked against measurements."}, {"for": ["RuO₂ (O site)"], "about": "The other methods are single points. These solution energies haven't been checked against measurements."}], "members": [{"member": "TiB₂ (B site)", "note": "Its own record lists a doubt.", "r²SCAN": 7.47, "PBEsol": 7.29, "RPBE": 7.26, "optB86b-vdW": 7.27}, {"member": "ZrB₂ (B site)", "note": "Its own record lists a doubt.", "r²SCAN": 5.55, "PBEsol": 5.46, "RPBE": 5.54, "optB86b-vdW": 5.49}, {"member": "NbB₂ (B site)", "note": "Its own record lists a doubt.", "r²SCAN": 4.82, "PBEsol": 4.74, "RPBE": 4.83, "optB86b-vdW": 4.73}, {"member": "MoP (P site)", "r²SCAN": 4.16, "PBEsol": 4.03, "RPBE": 3.87, "optB86b-vdW": 3.9}, {"member": "RuO₂ (O site)"}, {"member": "HfB₂ (B site)", "note": "Its own record lists a doubt.", "r²SCAN": 6.03, "PBEsol": 5.86, "RPBE": 5.86, "optB86b-vdW": 5.88}, {"member": "TaB₂ (B site)", "note": "Its own record lists a doubt.", "r²SCAN": 4.79, "PBEsol": 4.67, "RPBE": 4.7, "optB86b-vdW": 4.66}, {"member": "IrO₂ (O site)", "r²SCAN": 6.84, "PBEsol": 6.84, "RPBE": 6.14, "optB86b-vdW": 6.77}]}]}